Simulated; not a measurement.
{"reaction": "MoF6 + CH3CH(CH3)OH → Mo(CH3CH(CH3)O)F5 + HF", "what": "Protolysis in the gas: the CH3CH(CH3)O of CH3CH(CH3)OH takes the place of F on Mo, and that leaves with its H.", "abbreviations": {"CH3CH(CH3)O": "isopropoxide"}, "about": "One reaction of two uncharged molecules in the gas. The first is a precursor for atomic layer or chemical vapour deposition, a fragment of one or the product of its earlier exchanges, and the other a co-reactant, etchant, by-product or radical that it may meet. Such reactions run where doses overlap, and are only analogues of those on a surface. The reaction was listed by rule, so the same pair may react faster in another way, and its molecules may never have been made. Each is taken as a monomer, though some, such as BH3 and many of Al's, dimerise. Formulas show which atoms are joined, and no multiple bonds.", "method": {"program": "PySCF 2.15.1, in Gaussian basis sets with density fitting. Elements beyond Kr have scalar-relativistic core potentials, and lighter ones no relativity.", "search": "The learned potential OrbMol-v2 searched each molecule's shapes, conformers and spins. It sought the path from random guesses with the bonds half made, and by drawing the free molecules together, and followed each saddle down on both sides. Isomers of one complex are taken to interconvert freely.", "structures": "The lowest few forms of each molecule and the lowest path's saddles were relaxed in ωB97X-D3(BJ), in def2-TZVP with def2-SVP on C and H. So were that path's intermediates, and the reactants' complex and the deepest one where the potential binds them by over 34 kJ/mol, in one whole spin. That functional also gave the harmonic vibrations (by finite differences), the dipoles, the Mayer bond orders and the Hirshfeld charges, whose free atoms are spherical, spin-restricted Hartree–Fock ones.", "energies": "Single points on those structures in def2-TZVPD, with no counterpoise correction. ωB97M-V is the main method, and each molecule has the spin that is lowest in it. Open shells are unrestricted, and so is a singlet saddle, pair's complex or molecule with a partly filled d shell, where ωB97X-D3(BJ) finds that lower. Those states were tested for stability only in that functional, from which the others start. The d⁰ molecules of Cr, Ru and Os were tested too, unless a doubt says otherwise, but are taken as open shells only where all four functionals prefer that by 8 kJ/mol or more, since exact exchange favours it. Other singlet molecules are restricted and untested. r²SCAN has no exact exchange, and usually puts barriers too low. Spin–orbit coupling is left out, but for the levels of free O, OH and halogen atoms, which are from separate first-order PBE0 runs in our DFT code.", "CCSD(T)": "On restricted Hartree–Fock orbitals with a frozen core, in def2-TZVPP, plus MP2's change on going to def2-QZVPP. It isn't extrapolated to a complete basis. Transition metals' outer s and p shells, and the d shells of Ga to Br and In to I, are correlated in these valence bases with no counterpoise correction, which overbinds their saddles and complexes (by up to 26 kJ/mol, or 39%, in a few tests in MP2).", "thermal_terms": "Ideal gases at 1 bar, of rigid rotors with unscaled harmonic vibrations, each in one conformer. The entropy of modes under about 100 cm⁻¹ is damped by Grimme's formula. All the methods share these terms.", "rates": "Transition-state theory from the free reactants over each saddle, with Eckart's tunnelling. That is in series with their meeting, as hard spheres 5 Å across, and with the products' parting, by detailed balance with such a meeting (or for a single product, with its falling apart at kT/h). They're forward rates, in the limit of high pressure, with any complex in a steady state. An error of 10 kJ/mol changes one eightfold at 300 °C. The shared entropies' error can be tenfold too, and isn't in the spread."}, "known_errors": ["Against measurements on small molecules, ωB97M-V missed three of our five marks. Its reaction enthalpies are off by 7 kJ/mol on average (8%) in 27 cases with no transition metal, which passed, and by 20 (24%) in 14 with one, which missed. Its 16 rates of abstraction are off threefold on average, which passed. Its 12 other rates are off twentyfold, and their changes between like cases by 106%, which missed. The worst are its only two of transition metals: Ti(NMe2)4 with NH3 is ten million times too slow, for no known reason, and Fe(CO)4 with H2, which changes spin, 20,000 times too fast. Its 20 activation energies are off by 7 kJ/mol (42%), which missed. In that order CCSD(T), which lacks that Ti case, is off by 6%, 16%, elevenfold, eightfold and 21%. Four more cases have no calculated rate. Nearly all the rates are of silanes and germanes, and none is of Mo, W, Ru, Rh or Ir, nor of an exchange between centres, a silylation, an addition to an oxo or a transfer of O.", "In 47 random cases with a rate, most of them small, a separate search from other random starts gave one over ten times higher in 1 (2%), by 300,000 times, and over ten times lower in 2.", "DFT refines only the potential's lowest saddle for a stage, unless that fails. "], "molecules": {"MoF6": {"spin": "singlet", "reacting_bonds": ["Mo–F 1.82 Å, order 0.97"], "charges_e": ["Mo +1.15"], "dipole_D": 0.0, "symmetry_number": 24}, "CH3CH(CH3)OH": {"spin": "singlet", "reacting_bonds": ["H–O 0.96 Å, order 0.98"], "dipole_D": 1.7, "symmetry_number": 1}, "Mo(CH3CH(CH3)O)F5": {"spin": "singlet", "reacting_bonds": ["Mo–O 1.78 Å, order 1.19"], "charges_e": ["Mo +1.08"], "dipole_D": 5.73, "symmetry_number": 1}, "HF": {"spin": "singlet", "reacting_bonds": ["H–F 0.93 Å, order 0.97"], "dipole_D": 1.9, "symmetry_number": 1}}, "reaction_enthalpy_at_298_K_kJ_mol": {"ωB97M-V": -38.3, "PW6B95-D3(BJ)": -47.4, "PBE0-D3(BJ)": -44.7, "r²SCAN-D4": -35.8, "CCSD(T)": -57.3, "range": "21.5 kJ/mol, 48% of their mean size", "signs": "agree"}, "of_which_zero_point_kJ_mol": -6.2, "reaction_entropy_at_298_K_J_mol_K": -6.4, "ωB97M-V_reaction_free_energy_at_1_bar_kJ_mol": {"100 °C": -35.2, "200 °C": -33.8, "300 °C": -32.3, "400 °C": -30.9}, "paths": [{"whole_spin": "singlet", "tries": 176, "path": "The lowest found. A lower one may exist.", "stages": [{"saddle_between": "the reactants' complex and the products' complex, by descents on the potential, whose saddle is like this one", "imaginary_mode_cm-1": "455i", "enthalpy_over_the_free_reactants_at_298_K_kJ_mol": {"ωB97M-V": 35.5, "PW6B95-D3(BJ)": 34.4, "PBE0-D3(BJ)": 35.9, "r²SCAN-D4": 24.0, "range": "11.9 kJ/mol, 37% of their mean size", "signs": "agree"}, "of_which_zero_point_kJ_mol": -1.0, "entropy_at_298_K_J_mol_K": -181.5, "parting": ["Mo–F 2.24 Å, order 0.48", "H–O 1.27 Å, order 0.34"], "forming": ["Mo–O 2.01 Å, order 0.79", "H–F 1.09 Å, order 0.58"], "charge_on_the_first_reactants_atoms_e": -0.1, "structure_Å": "Mo 0.00 0.00 0.00; F 1.01 -1.51 -0.27; F -1.01 0.49 -1.43; F -1.99 0.49 0.88; F 0.15 1.69 0.66; F 1.42 0.60 -0.99; F 0.25 -0.44 1.76; C -2.39 -2.98 1.58; H -2.31 -3.97 2.04; H -3.36 -2.91 1.06; H -2.36 -2.22 2.38; C -1.25 -2.78 0.59; H -0.29 -2.81 1.13; C -1.23 -3.78 -0.55; H -1.09 -4.80 -0.15; H -0.40 -3.57 -1.24; H -2.18 -3.75 -1.11; O -1.39 -1.45 0.02; H -2.09 -0.55 0.58"}]}], "rates": {"°C": [100, 200, 300, 400], "log10_rate_constant_cm3_per_molecule_and_s": {"ωB97M-V": [-20.9, -19.7, -19.0, -18.4], "PW6B95-D3(BJ)": [-20.7, -19.6, -18.8, -18.3], "PBE0-D3(BJ)": [-20.9, -19.8, -19.0, -18.4], "r²SCAN-D4": [-19.3, -18.5, -17.9, -17.5], "range": [1.6, 1.3, 1.1, 0.9]}, "ωB97M-V_log10_chance_per_collision": [-11.4, -10.3, -9.6, -9.0], "ωB97M-V_limited_at_300_°C_by": "a saddle", "ωB97M-V_tunnelling_factor_at_the_highest_saddle": [1.1, 1.1, 1.1, 1.0]}, "run_times": ["search over shapes, conformers and spins, with the learned potential OrbMol-v2, 4 runs (2 to 17 atoms): 12 to 69 s each on 4 vCPUs (AMD EPYC).", "ωB97X-D3(BJ) relaxations and vibrations, and single points in four functionals, in PySCF (7 atoms): 222 s on 8 vCPUs (Intel Xeon).", "ωB97X-D3(BJ) relaxations and vibrations, and single points in four functionals, in PySCF, 2 runs (2 to 12 atoms): 10 to 201 s each on 4 vCPUs (AMD EPYC).", "ωB97X-D3(BJ) relaxations and vibrations, and single points in four functionals, in PySCF (17 atoms): 1,513 s on 16 vCPUs (AMD EPYC).", "search for a reaction's path, with the learned potential OrbMol-v2, 2 runs (19 atoms): 516 to 520 s each on 16 vCPUs (AMD EPYC).", "ωB97X-D3(BJ) saddle search and vibrations, and single points in four functionals, in PySCF (19 atoms): 1,597 s on 16 vCPUs (AMD EPYC).", "CCSD(T) in a triple-zeta basis, and MP2 in that and a quadruple-zeta one, in PySCF (7 atoms): 585 s on 16 vCPUs (AMD EPYC).", "CCSD(T) in a triple-zeta basis, and MP2 in that and a quadruple-zeta one, in PySCF (12 atoms): 253 s on 8 vCPUs (Intel Xeon).", "CCSD(T) in a triple-zeta basis, and MP2 in that and a quadruple-zeta one, in PySCF (17 atoms): 5,850 s on 32 vCPUs (AMD EPYC).", "CCSD(T) in a triple-zeta basis, and MP2 in that and a quadruple-zeta one, in PySCF (2 atoms): 4 s on 4 vCPUs (AMD EPYC)."]}